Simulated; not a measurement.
{"formula": "Ba2TaAs3", "space_group": "Cmce", "property": "effective masses", "method": {"name": "r²SCAN+rVV10 without spin–orbit coupling or phonons, as the bare bands' conductivity masses, averaged over each edge's carriers at 300 K", "program": "The DFT code and BoltzTraP2 26.3.1", "known_error": "In our tests against HSE06 with spin–orbit coupling, r²SCAN's mean masses were 8% off for the electrons of 12 semiconductors and 13% off for the holes of nine, which were mostly too light."}, "notes": ["A carrier's mass is the harmonic mean over directions.", "The distance to the next band is the least at one k-point, among the states within 0.1 eV of the edge.", "Coordinates of k are in the reciprocal axes of the conventional cell."], "caution": "The crystal's structure or ground state is in some doubt; see the notes after the results.", "values": {"electron_mass_mₑ": 0.32, "electron_masses_by_direction_mₑ": {"along a": 0.13, "along c": 0.92, "along b": 2.2}, "electron_density_of_states_mass_mₑ": 0.57, "effective_density_of_conduction_states_at_300_K_per_cm3": 1.1e+19, "conduction_bottom_at": "Γ", "distance_to_the_next_conduction_band_eV": 0.14, "hole_mass_mₑ": 0.3, "hole_masses_by_direction_mₑ": {"along a": 0.12, "along c": 0.55, "along b": 6.5}, "hole_density_of_states_mass_mₑ": 0.81, "effective_density_of_valence_states_at_300_K_per_cm3": 1.8e+19, "valence_top_at": "zone-boundary point k = (0, 1, 0)", "distance_to_the_next_valence_band_eV": 0.27}, "structure": {"cell": {"a": 7.089, "b": 13.721, "c": 15.904}, "sites": [["Ba", "8f", 0, 0.0478, 0.1572], ["Ba", "8f", 0, 0.1428, 0.5718], ["Ta", "8f", 0, 0.243, 0.8401], ["As", "8e", 0.25, 0.3225, 0.25], ["As", "8f", 0, 0.0829, 0.3659], ["As", "8f", 0, 0.1484, 0.9676]], "relaxed_in": "r²SCAN+rVV10", "starting_structure": "a guess, made by putting other elements into another crystal's structure, and relaxing or resizing it with learned potentials"}, "ground_state": {"method": "r²SCAN+rVV10", "program": "dft", "energy_above_hull_meV_per_atom": 19, "magnetic_order": "none"}, "notes_on_the_results": {"notes": ["The remaining notes are on the crystal's structure and ground state.", "The crystal lies 19 meV per atom above another structure of this formula, one built by analogy with a form of Ba₂TiAs₃, in space group Cmcm.", "In r²SCAN+rVV10, a gap as narrow as this crystal's is often half the real one, or less."]}, "run_times": {"this_property": ["r²SCAN+rVV10 single point with band energies, 6 runs (24 atoms, 30 k-points): from 39 s (bands at 23 k-points) to 3.8 min (bands at 320 k-points) on 16 vCPUs (Intel Xeon), summing to 11 min.", "BoltzTraP2, band interpolation and Boltzmann transport (24 atoms, 6 bands, 532 irreducible k-points): 9 s on 4 vCPUs (AMD EPYC).", "Together these used 3.0 vCPU-hours."]}}